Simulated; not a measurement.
{"material": "F-43m BN(100) on Fm-3m CaSe(100)", "family": "junctions of semiconductors and insulators", "design": {"substrate": "CaSe", "film": "BN F-43m", "fit": 1}, "method": "One abrupt interface between two stoichiometric slabs in vacuum, at 0 K, with the film strained to the substrate. Indices are on the axes of each space group's standard setting. Each crystal was relaxed beforehand in r²SCAN+rVV10 in VASP. The learned potential PET-MAD ranked its faces and endings, and with D3 chose the arrangement, and but for magnetic metals and some other magnets set the film's thinning and inner displacements and each slab's far face, which DFT holds as they are. r²SCAN+rVV10 in our DFT code (PAW, 480 eV, dipole correction) relaxed up to 6 Å on each side of the interface, and the same atoms of each slab alone, for up to three pairs of endings. The values are those of the pair with the highest work of separation less the cost of its two cuts, which is the potential's less what the bare slabs gain in DFT. Band edges are those of the unstrained bulk crystals in HSE06, plus any spin–orbit shift from r²SCAN in VASP, lined up by the atoms' potentials in each slab's middle, and followed to the interface along any field there.", "check_against_measurements": {"summary": "The valence offsets were compared with published measurements on 103 pairs, whatever face was measured, and the conduction offsets on 40, many of them derived from measured gaps. They were 0.91 and 0.93 eV off (root mean square). Half of the valence offsets were within 0.38 eV, but 19 missed by over 1 eV, and the worst by 3.9 eV. Sorted afterwards, those with a face that is said to be made neutral by a partly filled plane, or with a warning of a field, did no better than predicting no change, and those with a gap of over 6 eV were about 1.2 eV off. The work and the dipole are unchecked. About a fifth of the library was added after this comparison: most of its magnets, ordered alloys and semimetals, every crystal of over 24 atoms, and those with Pr, Nd or a noble gas.", "properties": {"valence offset": {"bar": "missed, with a mean error in a change of 0.92 eV, against a bar of 0.35 and 1.76 for predicting no change", "least_change_taken_as_resolved": "0.95 eV"}, "conduction offset": {"bar": "missed, with a mean error in a change of 0.70 eV, against a bar of 0.35 and 1.42 for predicting no change", "least_change_taken_as_resolved": "0.95 eV"}}}, "known_limit": "Our DFT code often warns that a k-mesh, which is shifted off Γ, lacks the crystal's symmetry. For 107 bulk crystals with that warning, the HSE06 gaps were within 0.1 eV of VASP's. Its effect on the slabs is untested.", "warnings": ["Nothing tests how far the two crystals would react in time, or whether this interface could be grown. Other faces, endings or oxygen contents can give very different values."], "caution": "Some of these results are doubtful; see the notes after them.", "substrate": {"formula": "CaSe", "space_group": "Fm-3m", "lattice_lengths_A": [5.92, 5.92, 5.92], "face": "(100)", "cells_in_the_ending": 1, "outer_planes_before_relaxing": "CaSe, CaSe at 3.0 Å", "on_the_relaxed_bare_face": "each element's outermost atom lies at a depth of 0.0 Å for Se and 0.1 Å for Ca", "hse06_gap_eV": 2.85, "r2scan_rvv10_gap_without_spin_orbit_coupling_eV": 2.46, "spin_orbit_coupling_included": true, "bare_ionisation_energy_eV": 5.03, "bare_electron_affinity_eV": 2.19}, "film": {"formula": "BN", "space_group": "F-43m", "lattice_lengths_A": [3.611, 3.611, 3.611], "face": "(100)", "cells_in_the_ending": 2, "outer_planes_before_relaxing": "B, N₂ at 0.9 Å, B₂ at 1.8 Å, N₂ at 2.7 Å", "on_the_relaxed_bare_face": "each element's outermost atom lies at a depth of 0.0 Å for B and 0.4 Å for N", "note": "The lattice lengths are the unstrained crystal's, and the bare levels the strained film's.", "hse06_gap_eV": 5.79, "r2scan_rvv10_gap_without_spin_orbit_coupling_eV": 4.96, "spin_orbit_coupling_included": false, "bare_ionisation_energy_eV": 6.75, "bare_electron_affinity_eV": 0.96}, "fit": "10 cells of BN(100) on 4 of CaSe(100), with [02-1] along [011], in 70.1 Å² and 216 atoms; the film is strained by +3.7% and +3.7% in the plane and −1.8% along its normal", "values": {"valence_offset_eV": -0.61, "conduction_offset_eV": 2.33, "work_of_separation_J_per_m2": 0.61, "shortest_distance_across_A": 2.22, "interface_dipole_eV": 1.11, "alignment": "straddling (type I), with the lower conduction edge in CaSe and the higher valence edge in CaSe"}, "standard_errors": {}, "definitions": {"valence_offset_eV": "The film's valence edge less the substrate's.", "conduction_offset_eV": "The film's conduction edge less the substrate's.", "work_of_separation_J_per_m2": "The energy to part the interface into two relaxed slabs, with the film still strained.", "shortest_distance_across_A": "The shortest distance between an atom of the substrate and one of the film.", "interface_dipole_eV": "How far joining raises the film's levels against the substrate's, from where a common vacuum level puts them."}, "search": ["the learned potential PET-MAD, with D3's dispersion, relaxed 32 placings of 2 pairs of endings, and has a work of separation of 0.72 J/m² for this one", "CaSe ends, before relaxing and in one cell of its face, in CaSe, CaSe at 3.0 Å", "BN(100) is made neutral by a partly filled outer plane, and ends, before relaxing and in 2 cells of its face, in B, N₂ at 0.9 Å, B₂ at 1.8 Å, N₂ at 2.7 Å"], "other_endings": ["in the same DFT with BN ending in N, B₂ at 0.9 Å, N₂ at 1.8 Å, B₂ at 2.7 Å, which ranks 0.61 J/m² behind: valence offset −4.42 eV, conduction offset −1.47 eV, dipole +0.64 eV and work of separation 0.33 J/m², with a bare ionisation energy of 10.09 eV for BN and N–Ca nearest across (its joined cell's furthest atom, of B, moved 0.34 Å; less sure, for states deep in a bare slab's gap)"], "bonding": "shortest distance across 2.22 Å (B–Se, the film's atom first); contacts within 1.17 times their covalent radii and 0.7 Å of both atoms' shortest: B–Se 4.3 per nm² at 2.22–2.24 Å, N–Ca 7.1 per nm² at 2.48–2.83 Å, B–Ca 7.1 per nm² at 2.65–2.87 Å", "structure": {"cell_A": [[8.373, 0.0, 0.0], [0.0, 8.373, 0.0], [0.0, 0.0, 48.0]], "symbols": "Ca Se Ca Se Ca Se Ca Se Ca Se Ca Se Ca Se Ca Se Ca Se Ca Se Ca Se Ca Se Ca Se Ca Se Ca Se Ca Se Ca Se Ca Se Ca Se Ca Se Ca Se Ca Se Ca Se Ca Se Ca Se Ca Se Ca Se Ca Se B N N B B N N B B N N B B N N B B N N B B N N B B N N B B N N B B N N B B N N B B N N B B N N B B N N B B N N B B N N B B N N B B N N B B N N B B N N B B N N B B N N B B N N B B N N B B N N B B N N B B N N B B N N B B N N B B N N B B N N B B N N B B N N B B N N B B N N B B N N B B N N B B N N B B N N B B N N B B N N B", "substrate_atoms": 56, "positions_from_the_learned_potential_A": [[0.0, 8.37, 7.51], [2.09, 2.09, 7.4], [2.09, 2.09, 10.36], [8.37, 8.37, 10.41], [0.0, 0.0, 13.34], [2.09, 2.09, 13.34], [2.09, 2.09, 16.3], [0.0, 0.0, 16.3], [0.0, 0.0, 19.26], [2.09, 2.09, 19.26], [2.08, 2.15, 22.2], [0.0, 8.37, 22.27], [8.25, 8.34, 25.34], [2.23, 2.22, 25.28], [0.0, 4.19, 7.51], [2.09, 6.28, 7.4], [2.09, 6.28, 10.36], [8.37, 4.19, 10.41], [0.0, 4.19, 13.34], [2.09, 6.28, 13.34], [2.09, 6.28, 16.3], [0.0, 4.19, 16.3], [0.0, 4.19, 19.26], [2.09, 6.28, 19.26], [2.03, 6.27, 22.17], [0.02, 4.19, 22.25], [0.06, 4.1, 25.64], [1.91, 6.38, 25.18], [4.19, 8.37, 7.51], [6.28, 2.09, 7.4], [6.28, 2.09, 10.36], [4.18, 8.37, 10.41], [4.19, 0.0, 13.34], [6.28, 2.09, 13.34], [6.28, 2.09, 16.3], [4.19, 0.0, 16.3], [4.19, 0.0, 19.26], [6.28, 2.09, 19.26], [6.32, 2.11, 22.15], [4.17, 8.35, 22.2], [4.2, 0.03, 25.01], [6.36, 2.03, 24.96], [4.19, 4.19, 7.51], [6.28, 6.28, 7.4], [6.28, 6.28, 10.36], [4.18, 4.19, 10.41], [4.19, 4.19, 13.34], [6.28, 6.28, 13.34], [6.28, 6.28, 16.3], [4.19, 4.19, 16.3], [4.19, 4.19, 19.26], [6.28, 6.28, 19.26], [6.32, 6.22, 22.18], [4.17, 4.22, 22.28], [4.32, 4.14, 25.29], [6.29, 6.14, 25.26], [1.89, 0.83, 40.6], [0.62, 5.4, 40.25], [1.48, 7.98, 40.25], [1.89, 5.01, 39.37], [2.73, 7.53, 39.37], [2.29, 6.27, 38.47], [8.19, 7.1, 38.47], [1.89, 0.83, 37.58], [1.05, 6.69, 37.58], [0.63, 5.43, 36.71], [1.47, 7.94, 36.71], [1.89, 5.01, 35.82], [2.73, 7.52, 35.82], [2.31, 6.27, 34.94], [8.17, 7.1, 34.94], [1.89, 0.82, 34.05], [1.05, 6.69, 34.05], [0.63, 5.43, 33.16], [1.47, 7.94, 33.16], [0.22, 8.36, 32.28], [2.73, 7.52, 32.28], [2.31, 6.27, 31.39], [8.17, 7.1, 31.39], [1.88, 0.83, 30.51], [1.05, 6.68, 30.51], [0.62, 5.41, 29.62], [1.47, 7.96, 29.63], [0.23, 8.31, 28.71], [2.71, 7.46, 28.79], [2.31, 6.25, 27.99], [8.33, 7.08, 27.76], [1.22, 6.64, 27.25], [3.56, 5.85, 40.6], [2.3, 2.05, 40.25], [3.16, 4.63, 40.25], [3.57, 1.66, 39.37], [4.4, 4.18, 39.37], [3.97, 2.93, 38.47], [1.49, 3.75, 38.47], [3.57, 5.85, 37.58], [2.73, 3.34, 37.58], [2.31, 2.08, 36.71], [3.15, 4.59, 36.71], [3.56, 1.66, 35.82], [4.4, 4.17, 35.82], [3.98, 2.92, 34.94], [1.47, 3.76, 34.94], [3.56, 5.85, 34.05], [2.73, 3.34, 34.05], [2.31, 2.08, 33.16], [3.15, 4.59, 33.16], [1.89, 5.01, 32.28], [4.4, 4.17, 32.28], [3.98, 2.92, 31.39], [1.47, 3.76, 31.39], [3.56, 5.83, 30.53], [2.73, 3.34, 30.51], [2.28, 2.07, 29.61], [3.16, 4.59, 29.64], [1.91, 4.99, 28.74], [4.39, 4.18, 28.7], [3.89, 2.96, 27.82], [1.5, 3.75, 27.82], [2.62, 3.14, 27.22], [6.91, 7.53, 40.6], [5.65, 3.72, 40.25], [6.51, 6.31, 40.25], [6.91, 3.34, 39.37], [7.75, 5.85, 39.37], [7.31, 4.6, 38.47], [4.84, 5.42, 38.47], [6.92, 7.52, 37.58], [6.08, 5.01, 37.58], [5.66, 3.76, 36.71], [6.5, 6.27, 36.71], [6.91, 3.34, 35.82], [7.75, 5.85, 35.82], [7.33, 4.59, 34.94], [4.82, 5.43, 34.94], [6.91, 7.52, 34.05], [6.08, 5.01, 34.05], [5.66, 3.76, 33.16], [6.5, 6.27, 33.16], [5.24, 6.69, 32.28], [7.75, 5.85, 32.28], [7.33, 4.59, 31.39], [4.82, 5.43, 31.39], [6.92, 7.51, 30.51], [6.08, 5.01, 30.51], [5.64, 3.76, 29.63], [6.52, 6.28, 29.6], [5.24, 6.63, 28.74], [7.79, 5.84, 28.67], [7.27, 4.61, 27.79], [4.88, 5.39, 27.84], [6.12, 5.21, 27.21], [0.21, 4.18, 40.6], [7.32, 0.37, 40.25], [8.18, 2.96, 40.25], [0.22, 8.36, 39.37], [1.05, 2.5, 39.37], [0.62, 1.25, 38.47], [6.52, 2.07, 38.47], [0.22, 4.17, 37.58], [7.75, 1.66, 37.58], [7.33, 0.41, 36.71], [8.17, 2.92, 36.71], [0.22, 8.36, 35.82], [1.05, 2.5, 35.82], [0.63, 1.24, 34.94], [6.5, 2.08, 34.94], [0.22, 4.17, 34.05], [7.75, 1.66, 34.05], [7.33, 0.41, 33.16], [8.17, 2.92, 33.16], [6.91, 3.34, 32.28], [1.05, 2.5, 32.28], [0.63, 1.24, 31.39], [6.5, 2.08, 31.39], [0.22, 4.18, 30.52], [7.76, 1.67, 30.52], [7.33, 0.38, 29.63], [8.17, 2.95, 29.63], [6.88, 3.39, 28.75], [1.04, 2.55, 28.72], [0.53, 1.25, 27.81], [6.49, 2.1, 27.96], [7.66, 1.68, 27.54], [5.24, 2.5, 40.6], [3.97, 7.07, 40.25], [4.83, 1.28, 40.25], [5.24, 6.69, 39.37], [6.08, 0.83, 39.37], [5.64, 7.95, 38.47], [3.17, 0.4, 38.47], [5.24, 2.5, 37.58], [4.4, 8.36, 37.58], [3.98, 7.1, 36.71], [4.82, 1.24, 36.71], [5.24, 6.69, 35.82], [6.08, 0.82, 35.82], [5.66, 7.94, 34.94], [3.15, 0.41, 34.94], [5.24, 2.5, 34.05], [4.4, 8.36, 34.05], [3.98, 7.1, 33.16], [4.82, 1.24, 33.16], [3.56, 1.66, 32.28], [6.08, 0.82, 32.28], [5.66, 7.94, 31.39], [3.15, 0.41, 31.39], [5.24, 2.52, 30.52], [4.4, 8.36, 30.53], [3.99, 7.08, 29.65], [4.81, 1.28, 29.64], [3.55, 1.71, 28.72], [6.07, 0.85, 28.8], [5.64, 7.97, 27.88], [3.16, 0.38, 27.85], [4.4, 8.36, 27.65]], "relaxed_positions_A": [[0.0, 8.37, 7.51], [2.09, 2.09, 7.4], [2.09, 2.09, 10.36], [8.37, 8.37, 10.41], [0.0, 0.0, 13.34], [2.09, 2.09, 13.34], [2.09, 2.09, 16.3], [0.0, 0.0, 16.3], [0.0, 0.0, 19.26], [2.09, 2.09, 19.26], [2.08, 2.14, 22.22], [0.0, 8.37, 22.26], [8.29, 8.35, 25.36], [2.23, 2.21, 25.25], [0.0, 4.19, 7.51], [2.09, 6.28, 7.4], [2.09, 6.28, 10.36], [8.37, 4.19, 10.41], [0.0, 4.19, 13.34], [2.09, 6.28, 13.34], [2.09, 6.28, 16.3], [0.0, 4.19, 16.3], [0.0, 4.19, 19.26], [2.09, 6.28, 19.26], [2.03, 6.27, 22.19], [0.01, 4.19, 22.23], [0.06, 4.11, 25.67], [1.92, 6.37, 25.16], [4.19, 8.37, 7.51], [6.28, 2.09, 7.4], [6.28, 2.09, 10.36], [4.18, 8.37, 10.41], [4.19, 0.0, 13.34], [6.28, 2.09, 13.34], [6.28, 2.09, 16.3], [4.19, 0.0, 16.3], [4.19, 0.0, 19.26], [6.28, 2.09, 19.26], [6.32, 2.11, 22.15], [4.17, 8.35, 22.2], [4.2, 0.04, 25.02], [6.35, 2.04, 24.95], [4.19, 4.19, 7.51], [6.28, 6.28, 7.4], [6.28, 6.28, 10.36], [4.18, 4.19, 10.41], [4.19, 4.19, 13.34], [6.28, 6.28, 13.34], [6.28, 6.28, 16.3], [4.19, 4.19, 16.3], [4.19, 4.19, 19.26], [6.28, 6.28, 19.26], [6.32, 6.23, 22.21], [4.17, 4.22, 22.26], [4.31, 4.15, 25.28], [6.31, 6.14, 25.24], [1.89, 0.82, 40.63], [0.62, 5.39, 40.28], [1.49, 7.98, 40.28], [1.89, 5.01, 39.4], [2.73, 7.52, 39.4], [2.29, 6.27, 38.5], [8.19, 7.09, 38.5], [1.89, 0.82, 37.61], [1.06, 6.68, 37.61], [0.64, 5.43, 36.74], [1.47, 7.94, 36.74], [1.89, 5.01, 35.85], [2.73, 7.52, 35.85], [2.31, 6.26, 34.96], [8.17, 7.1, 34.96], [1.89, 0.82, 34.08], [1.06, 6.68, 34.08], [0.64, 5.43, 33.19], [1.47, 7.94, 33.19], [0.22, 8.36, 32.31], [2.73, 7.52, 32.31], [2.31, 6.26, 31.42], [8.17, 7.1, 31.42], [1.89, 0.82, 30.53], [1.05, 6.68, 30.53], [0.63, 5.4, 29.64], [1.48, 7.96, 29.65], [0.24, 8.31, 28.72], [2.72, 7.45, 28.8], [2.32, 6.25, 27.99], [8.33, 7.09, 27.76], [1.22, 6.64, 27.26], [3.57, 5.85, 40.63], [2.3, 2.04, 40.28], [3.16, 4.63, 40.28], [3.57, 1.66, 39.4], [4.41, 4.17, 39.4], [3.97, 2.92, 38.5], [1.49, 3.74, 38.5], [3.57, 5.85, 37.61], [2.73, 3.33, 37.61], [2.31, 2.08, 36.74], [3.15, 4.59, 36.74], [3.57, 1.66, 35.85], [4.4, 4.17, 35.85], [3.99, 2.91, 34.96], [1.47, 3.75, 34.96], [3.57, 5.84, 34.08], [2.73, 3.33, 34.08], [2.31, 2.08, 33.19], [3.15, 4.59, 33.19], [1.89, 5.01, 32.31], [4.4, 4.17, 32.31], [3.99, 2.91, 31.42], [1.47, 3.75, 31.42], [3.57, 5.83, 30.54], [2.73, 3.34, 30.53], [2.3, 2.06, 29.63], [3.16, 4.59, 29.65], [1.92, 5.0, 28.76], [4.39, 4.18, 28.71], [3.9, 2.96, 27.81], [1.5, 3.74, 27.83], [2.63, 3.14, 27.24], [6.92, 7.52, 40.63], [5.65, 3.72, 40.28], [6.51, 6.3, 40.28], [6.92, 3.33, 39.4], [7.76, 5.85, 39.4], [7.32, 4.6, 38.5], [4.84, 5.42, 38.5], [6.92, 7.52, 37.61], [6.08, 5.01, 37.61], [5.66, 3.75, 36.74], [6.5, 6.26, 36.74], [6.92, 3.33, 35.85], [7.75, 5.84, 35.85], [7.33, 4.59, 34.96], [4.82, 5.43, 34.96], [6.92, 7.52, 34.08], [6.08, 5.01, 34.08], [5.66, 3.75, 33.19], [6.5, 6.26, 33.19], [5.24, 6.68, 32.31], [7.75, 5.84, 32.31], [7.33, 4.59, 31.42], [4.82, 5.43, 31.42], [6.92, 7.51, 30.53], [6.08, 5.01, 30.53], [5.64, 3.76, 29.65], [6.52, 6.28, 29.62], [5.25, 6.64, 28.75], [7.8, 5.84, 28.69], [7.27, 4.61, 27.81], [4.88, 5.39, 27.84], [6.13, 5.2, 27.24], [0.22, 4.17, 40.63], [7.32, 0.37, 40.28], [8.19, 2.95, 40.28], [0.22, 8.36, 39.4], [1.06, 2.5, 39.4], [0.62, 1.25, 38.5], [6.52, 2.07, 38.5], [0.22, 4.17, 37.61], [7.75, 1.66, 37.61], [7.33, 0.4, 36.74], [8.17, 2.91, 36.74], [0.22, 8.36, 35.85], [1.06, 2.5, 35.85], [0.64, 1.24, 34.96], [6.5, 2.08, 34.96], [0.22, 4.17, 34.08], [7.75, 1.66, 34.08], [7.33, 0.4, 33.19], [8.17, 2.91, 33.19], [6.92, 3.33, 32.31], [1.06, 2.5, 32.31], [0.64, 1.24, 31.42], [6.5, 2.08, 31.42], [0.22, 4.17, 30.53], [7.76, 1.66, 30.54], [7.34, 0.37, 29.65], [8.17, 2.95, 29.65], [6.88, 3.39, 28.76], [1.04, 2.54, 28.74], [0.54, 1.24, 27.82], [6.5, 2.09, 27.98], [7.68, 1.68, 27.55], [5.24, 2.5, 40.63], [3.97, 7.07, 40.28], [4.84, 1.28, 40.28], [5.24, 6.68, 39.4], [6.08, 0.82, 39.4], [5.64, 7.94, 38.5], [3.17, 0.4, 38.5], [5.24, 2.5, 37.61], [4.4, 8.36, 37.61], [3.99, 7.1, 36.74], [4.82, 1.24, 36.74], [5.24, 6.68, 35.85], [6.08, 0.82, 35.85], [5.66, 7.94, 34.96], [3.15, 0.4, 34.96], [5.24, 2.5, 34.08], [4.4, 8.36, 34.08], [3.99, 7.1, 33.19], [4.82, 1.24, 33.19], [3.57, 1.66, 32.31], [6.08, 0.82, 32.31], [5.66, 7.94, 31.42], [3.15, 0.4, 31.42], [5.24, 2.51, 30.54], [4.4, 8.35, 30.55], [3.99, 7.07, 29.67], [4.82, 1.27, 29.66], [3.56, 1.7, 28.73], [6.08, 0.85, 28.81], [5.65, 7.96, 27.89], [3.17, 0.37, 27.86], [4.41, 8.35, 27.66]], "largest_force_eV_per_A": 0.164}, "notes_on_the_results": {"warnings": ["BN's bare levels, and so the dipole, are those of its partly filled plane, and may be far from a real surface's. So may the line-up, where the crystals hardly bond."]}, "run_times": ["structure search with the learned potential PET-MAD and D3 (216 atoms): 1,010 s on 16 vCPUs (AMD EPYC).", "r²SCAN+rVV10 potentials and edges of a bulk crystal in our DFT code, 2 runs (2 atoms): 5 to 9 s each on 16 vCPUs (AMD EPYC).", "HSE06 band edges of a bulk crystal in our DFT code, 2 runs (2 atoms): 5 to 6 s each on 16 vCPUs (AMD EPYC).", "r²SCAN+rVV10 relaxation of a slab in our DFT code, 6 runs (56 to 216 atoms): 52 to 987 s each on 16 vCPUs (AMD EPYC, Intel Xeon).", "r²SCAN+rVV10 single point of a slab in our DFT code, 5 runs (56 to 216 atoms): 59 to 334 s each on 16 vCPUs (AMD EPYC)."]}